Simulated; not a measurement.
{"material": "amorphous Si₄₈Y₃₆Ta₁₆ oxide", "family": "silicate, aluminate and oxynitride glasses", "design": {"Al": 0, "Mg": 0, "Sr": 0, "La": 0, "Y": 36, "Sc": 0, "Ta": 16, "Ti": 0, "nitrogen": 0}, "nominal_atomic_percent": {"Si": 16.55, "Y": 12.41, "Ta": 5.52, "O": 65.52}, "method": "One small cell of this glass, which a learned potential quenched from the melt. r²SCAN in the DFT code relaxed the atoms without spin, in a cell whose volume the potential had set, and HSE06 was run on the result. A gap lies between a cell's highest filled and lowest empty levels at Γ, so tail and defect states count. The formation energy is from the elements' crystals and O₂ and N₂ molecules, with no correction. The quench is many orders of magnitude faster than any real melt's, and the glass has no hydrogen or pores, so a deposited film may be denser or lighter. This composition may crystallise or unmix when it is really melted.", "check_against_measurements": "None of these values has been checked against measurements.", "atoms_in_the_cell": {"O": 51, "Si": 13, "Ta": 4, "Y": 10}, "shows_crystalline_order": false, "formation_energy_ev_per_atom": -3.236, "r2scan_gap_ev": 4.129, "hse06_gap_ev": 5.263, "relaxation": {"converged": true, "steps": 8, "energy_change_ev": -0.176, "largest_force_left_ev_per_angstrom": 0.045}, "structure_from_the_learned_potential": {"cubic_cell_side_angstrom": 10.307, "positions_angstrom": {"O": [[4.0, 2.317, 9.863], [8.047, 9.336, 4.9], [1.788, 3.994, 6.482], [0.227, 9.004, 1.952], [9.314, 1.021, 1.653], [2.495, 8.445, 4.404], [2.545, 5.305, 4.157], [5.566, 0.981, 4.889], [3.717, 5.944, 1.173], [10.231, 5.801, 7.446], [2.459, 6.703, 6.37], [1.699, 9.221, 6.739], [6.441, 7.034, 0.246], [6.063, 3.65, 0.571], [2.073, 5.573, 9.027], [5.486, 0.227, 9.278], [1.546, 0.962, 1.434], [9.213, 9.068, 7.499], [8.824, 3.723, 6.321], [4.118, 4.742, 6.444], [5.987, 5.913, 2.513], [8.883, 4.247, 1.889], [0.08, 4.505, 4.538], [7.733, 1.576, 3.751], [1.344, 1.328, 4.303], [6.561, 4.207, 4.504], [4.814, 8.113, 8.224], [4.8, 5.376, 9.092], [4.027, 0.001, 7.052], [7.431, 8.817, 2.201], [3.666, 8.582, 1.239], [0.667, 5.824, 2.281], [7.608, 6.137, 6.852], [6.663, 9.658, 7.086], [0.161, 7.394, 5.249], [8.333, 8.549, 9.873], [7.706, 1.945, 9.797], [0.525, 7.684, 9.159], [9.976, 5.348, 10.067], [1.576, 3.371, 2.602], [1.862, 1.468, 7.47], [5.767, 2.827, 7.696], [8.773, 6.865, 1.519], [3.462, 1.414, 2.894], [8.128, 6.284, 4.234], [2.712, 9.746, 9.217], [0.058, 10.15, 9.803], [5.957, 0.858, 1.807], [8.684, 1.083, 6.43], [5.455, 6.65, 4.839], [5.013, 9.199, 3.642]], "Si": [[1.889, 1.799, 2.835], [0.54, 6.041, 8.896], [9.686, 8.893, 9.046], [0.148, 0.071, 1.141], [7.665, 7.893, 0.871], [1.631, 7.952, 5.689], [8.188, 9.85, 6.471], [1.17, 4.724, 3.388], [9.644, 5.495, 1.329], [2.692, 5.16, 5.816], [6.557, 5.728, 4.043], [2.458, 0.002, 7.744], [5.288, 9.632, 7.928]], "Ta": [[5.944, 2.184, 9.412], [6.55, 0.069, 3.429], [9.11, 5.538, 5.938], [5.412, 5.448, 0.625]], "Y": [[5.512, 6.326, 7.069], [9.313, 8.13, 3.467], [6.967, 2.522, 5.72], [3.127, 7.552, 9.758], [3.999, 7.341, 3.056], [7.822, 2.448, 1.714], [3.248, 3.731, 8.31], [0.288, 2.352, 6.014], [3.844, 0.378, 0.859], [3.554, 0.157, 4.733]]}}, "structure_relaxed_by_dft": {"cubic_cell_side_angstrom": 10.307, "positions_angstrom": {"O": [[3.976, 2.323, 9.865], [8.063, 9.333, 4.904], [1.826, 3.967, 6.532], [0.237, 9.001, 1.952], [9.328, 1.014, 1.686], [2.5, 8.399, 4.394], [2.536, 5.271, 4.181], [5.554, 0.955, 4.855], [3.758, 5.9, 1.196], [10.241, 5.745, 7.471], [2.478, 6.674, 6.385], [1.721, 9.194, 6.715], [6.388, 7.101, 0.295], [6.075, 3.655, 0.517], [2.059, 5.588, 9.065], [5.47, 0.202, 9.282], [1.551, 0.945, 1.432], [9.197, 9.098, 7.512], [8.787, 3.74, 6.337], [4.144, 4.749, 6.45], [6.041, 5.804, 2.52], [8.863, 4.262, 1.924], [0.098, 4.426, 4.581], [7.674, 1.59, 3.725], [1.336, 1.347, 4.287], [6.512, 4.274, 4.658], [4.856, 8.126, 8.163], [4.809, 5.449, 9.094], [4.038, 0.021, 7.028], [7.431, 8.839, 2.221], [3.629, 8.552, 1.19], [0.632, 5.832, 2.345], [7.649, 6.18, 6.889], [6.671, 9.76, 7.062], [0.168, 7.367, 5.279], [8.318, 8.573, 9.901], [7.687, 1.919, 9.78], [0.481, 7.68, 9.149], [9.969, 5.352, 10.102], [1.557, 3.377, 2.572], [1.849, 1.434, 7.448], [5.751, 2.81, 7.705], [8.75, 6.869, 1.536], [3.454, 1.429, 2.875], [8.149, 6.266, 4.26], [2.733, 9.71, 9.187], [0.057, 10.153, 9.802], [5.969, 0.874, 1.777], [8.707, 1.101, 6.386], [5.494, 6.732, 4.82], [4.941, 9.247, 3.524]], "Si": [[1.883, 1.809, 2.821], [0.52, 6.042, 8.92], [9.66, 8.906, 9.06], [0.146, 0.07, 1.138], [7.654, 7.911, 0.899], [1.65, 7.908, 5.686], [8.202, 9.877, 6.452], [1.157, 4.702, 3.412], [9.628, 5.499, 1.368], [2.703, 5.132, 5.835], [6.571, 5.748, 4.067], [2.473, 10.288, 7.717], [5.301, 9.66, 7.905]], "Ta": [[5.933, 2.149, 9.403], [6.542, 0.091, 3.386], [9.097, 5.53, 5.964], [5.443, 5.445, 0.632]], "Y": [[5.544, 6.333, 7.041], [9.328, 8.117, 3.479], [6.947, 2.493, 5.69], [3.198, 7.525, 9.701], [4.002, 7.349, 3.033], [7.832, 2.447, 1.658], [3.274, 3.745, 8.338], [0.296, 2.368, 6.006], [3.811, 0.382, 0.848], [3.55, 0.152, 4.699]]}}, "run_times": ["a learned potential's quench at 7 K/ps in LAMMPS, 4 melts to a run, 4 runs (400 to 403 atoms): 3,582 to 3,655 s each on 4 vCPUs (AMD EPYC).", "a learned potential's quench of 6 small cells in LAMMPS (78 atoms): 166 s on 4 vCPUs (Intel Xeon).", "r²SCAN relaxation, 6 runs (78 to 79 atoms): 29 to 130 s each on 16 vCPUs (AMD EPYC, Intel Xeon).", "r²SCAN single point, 6 runs (78 to 79 atoms): 6 to 14 s each on 16 vCPUs (AMD EPYC, Intel Xeon).", "HSE06 single point, 6 runs (78 to 79 atoms): 14 to 31 s each on 16 vCPUs (AMD EPYC)."]}